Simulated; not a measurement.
{"title": "Ordered monolayers of R–SH (R = octyl) on bare α-Al₂O₃(0001)", "method": "Plane-wave PAW DFT in VASP 6.6.1, at 0 K with no vibrations. rev-vdW-DF2 relaxed the structures, and r²SCAN+rVV10, optB88-vdW and BEEF-vdW are single points on those. The three vdW-DFs use VASP's recommended PAW datasets at 500 eV, and r²SCAN+rVV10 harder ones at 600 eV. The single points have real-space projectors, a dipole correction and on a metal a finer mesh of k-points than the relaxations. Smearing is Gaussian, of 0.15 eV on a metal and otherwise 0.03, and energies are extrapolated to none. At each density, rigid molecules with extended chains were packed from random starts, the learned potential PET-MAD-S with D3 relaxed and varied the best of those, and DFT relaxed the lowest few. The free molecule is the lowest of up to four conformers, with its chain extended. A second search on the potential began from the lowest arrangements of the heads and their protons that it had found with ethyl tails.", "known_errors": "This kind of calculation missed our marks against measured monolayers, each of which was compared at its measured density, or else at the one with the lowest energy per molecule. For 33 layers the change of work function was off by 0.5 to 0.6 eV (69 to 87%, by the functional), mostly too negative, which is about as poor as guessing one value. Only 8 of those were measured from a clean face, and there rev-vdW-DF2 was off by 0.4 eV (56%). The tilts of 22 were off by 23° (109%), mostly too large. The thicknesses of 13 were off by 18%, and the densities of 18 by 19%, both mostly too small. The energies are unchecked. A second, harder search of 55 random layers found a packing over 0.1 eV lower for 3 of them, by up to 0.3 eV (16%). It moved their changes of work function, which depend strongly on the packing, by about 0.14 eV (12%) on average, and by up to 1.6 eV. Finer k-points moved 16 layers' energies by at most 0.02 eV (0.3% on average). The layer is a perfect crystal with at most three molecules in its cell, on a flat face. So small a cell can space the heads unevenly, which overstates a layer's crowding. A real layer has disordered chains, domains and pinholes, and may rebuild the face, as thiolates do on Cu, Ag and Au by binding adatoms. The search started from the stated form of the head, with acidic protons free to move, so another form may be lower. No barrier to forming the layer, or to its falling apart, was calculated. The energies leave out the entropy that a gas loses on binding, and any solvent, so they don't by themselves say which density forms. ", "face": {"name": "bare α-Al₂O₃(0001)", "made": "The slab was cut from the bulk crystal, with 4 Al–O₃–Al layers, of which the lowest is held. Its back is bare and relaxed. It keeps the lattice constants of r²SCAN+rVV10, and was relaxed again in each layer's own cell."}, "molecule": {"formula": "C₈H₁₈S", "smiles": "SCCCCCCCC", "R": "octyl"}, "equation": "R–SH → RS* + H*", "notation": "* marks what is on the face, and a negative energy is downhill from the clean face and the gas. The H* is on one of the face's anions. A tilt is from the face's normal, and the thickness runs from the clean face's highest atom to each molecule's highest, both other than H, and is averaged over the cell's molecules. The change of work function is that of the vacuum level over the face, against that under the slab. It leaves out band bending.", "layers": [{"molecules_per_nm²": 5.11, "area_per_molecule_Å²": 19.6, "molecules_in_the_cell": 1, "k_points": "4×4", "energy_of_the_equation_per_molecule_eV": {"rev-vdW-DF2": -2.01, "r²SCAN+rVV10": -2.1, "optB88-vdW": -2.36, "BEEF-vdW": -1.61}, "energy_per_area_in_rev-vdW-DF2_eV_per_nm²": -10.3, "tilt_of_each_tail_degrees": [30], "thickness_Å": 11.4, "gauche_bonds_within_the_cell's_tails": 0, "each_molecule's_bonds_to_the_face_Å": ["S–Al 2.21"], "packings_relaxed_with_the_potential": 157, "DFT's_other_packings_above_it_eV_per_molecule": [0.03, 0.04]}, {"molecules_per_nm²": 3.41, "area_per_molecule_Å²": 29.3, "molecules_in_the_cell": 2, "k_points": "2×4", "energy_of_the_equation_per_molecule_eV": {"rev-vdW-DF2": -2.0, "r²SCAN+rVV10": -2.09, "optB88-vdW": -2.33, "BEEF-vdW": -1.73}, "energy_per_area_in_rev-vdW-DF2_eV_per_nm²": -6.8, "tilt_of_each_tail_degrees": [55, 52], "thickness_Å": 8.6, "gauche_bonds_within_the_cell's_tails": 0, "each_molecule's_bonds_to_the_face_Å": ["S–Al 2.21", "S–Al 2.21"], "packings_relaxed_with_the_potential": 458, "DFT's_other_packings_above_it_eV_per_molecule": [0.06, 0.08, 0.11]}, {"molecules_per_nm²": 2.56, "area_per_molecule_Å²": 39.1, "molecules_in_the_cell": 1, "k_points": "2×4", "energy_of_the_equation_per_molecule_eV": {"rev-vdW-DF2": -2.09, "r²SCAN+rVV10": -2.19, "optB88-vdW": -2.42, "BEEF-vdW": -1.78}, "energy_per_area_in_rev-vdW-DF2_eV_per_nm²": -5.3, "tilt_of_each_tail_degrees": [63], "thickness_Å": 6.6, "gauche_bonds_within_the_cell's_tails": 0, "each_molecule's_bonds_to_the_face_Å": ["S–Al 2.21"], "packings_relaxed_with_the_potential": 180, "DFT's_other_packings_above_it_eV_per_molecule": [0.27, 0.37, 0.51]}], "between_the_densities": {"molecules_per_nm²_with_the_lowest_energy_per_molecule": {"rev-vdW-DF2": 2.56, "r²SCAN+rVV10": 2.56, "optB88-vdW": 2.56, "BEEF-vdW": 2.56}, "one_density_is_within_0.05_eV_of_the_lowest_in_every_method": true, "energy_of_each_added_molecule_eV": {"from 2.56 to 3.41 per nm²": {"rev-vdW-DF2": -1.7, "r²SCAN+rVV10": -1.8, "optB88-vdW": -2.0, "BEEF-vdW": -1.6}, "from 3.41 to 5.11 per nm²": {"rev-vdW-DF2": -2.0, "r²SCAN+rVV10": -2.1, "optB88-vdW": -2.4, "BEEF-vdW": -1.4}}, "note": "An added molecule's energy is a small difference between two layers, which magnifies their errors several times."}, "structure_of_one_layer": {"molecules_per_nm²": 5.11, "cell_Å": [[4.491, -1.556, 0.0], [-0.898, 4.668, 0.0], [0.0, 0.0, 36.0]], "atoms_Å": ["Al 0.00 0.00 1.00 held", "O 2.92 -0.97 1.14 held", "O 3.87 1.45 1.14 held", "O 1.30 1.07 1.14 held", "Al 0.90 2.59 2.00 held", "Al 2.70 0.52 2.30", "O 0.62 4.05 3.31", "O -0.21 1.62 3.29", "O 2.30 2.11 3.30", "Al -0.00 0.00 4.18", "Al 0.91 2.59 4.64", "O -0.63 3.18 5.49", "O 1.09 0.96 5.52", "O 2.24 3.60 5.51", "Al 2.66 0.51 6.44", "Al 0.05 -0.08 6.78", "O 2.50 1.94 7.64", "O 1.60 -0.51 7.58", "O 4.20 -0.09 7.89", "Al 1.06 2.63 8.35", "S 2.30 -1.32 10.42", "C 3.11 -2.69 11.33", "C 3.63 -2.23 12.69", "C 4.20 -3.40 13.49", "C 4.71 -3.01 14.87", "C 5.25 -4.21 15.65", "C 5.74 -3.88 17.06", "C 6.26 -5.10 17.81", "C 6.72 -4.80 19.24", "H 3.94 -3.09 10.73", "H 2.37 -3.49 11.46", "H 2.81 -1.75 13.26", "H 4.41 -1.46 12.54", "H 5.01 -3.87 12.90", "H 3.42 -4.17 13.59", "H 3.90 -2.53 15.45", "H 5.51 -2.25 14.78", "H 4.45 -4.98 15.72", "H 6.07 -4.68 15.07", "H 6.54 -3.12 17.00", "H 4.92 -3.41 17.64", "H 7.09 -5.56 17.24", "H 5.46 -5.87 17.84", "H 5.89 -4.39 19.84", "H 7.09 -5.70 19.74", "H 7.53 -4.05 19.24", "H 3.67 -0.31 8.71"]}, "run_times": ["rev-vdW-DF2 relaxation of a molecule in VASP, with the learned potential PET-MAD-S choosing the steps, 2 runs (27 atoms): 268 to 273 s each on 32 vCPUs (AMD EPYC).", "single points of a molecule in VASP, in rev-vdW-DF2, optB88-vdW, BEEF-vdW (27 atoms): 271 s on 32 vCPUs (AMD EPYC).", "single points of a molecule in VASP, in r²SCAN+rVV10 (27 atoms): 659 s on 32 vCPUs (AMD EPYC).", "search over packings with the learned potential PET-MAD-S and D3, 13 runs (29 to 67 atoms): 110 to 565 s each on 16 vCPUs (AMD EPYC, Intel Xeon).", "rev-vdW-DF2 relaxation in VASP, with the learned potential PET-MAD-S choosing the steps, 7 runs (20 to 47 atoms): 497 to 3,045 s each on 16 vCPUs (AMD EPYC, Intel Xeon).", "single points in VASP, in rev-vdW-DF2, optB88-vdW, BEEF-vdW, 3 runs (20 to 47 atoms): 419 to 807 s each on 16 vCPUs (AMD EPYC).", "single points in VASP, in r²SCAN+rVV10, 6 runs (20 to 114 atoms): 325 to 1,250 s each on 32 vCPUs (AMD EPYC, Intel Xeon).", "single points in VASP, in rev-vdW-DF2, with spin (47 atoms): 320 s on 16 vCPUs (AMD EPYC).", "search over packings with the learned potential PET-MAD-S and D3, 7 runs (78 to 114 atoms): 390 to 1,245 s each on 32 vCPUs (AMD EPYC, Intel Xeon).", "rev-vdW-DF2 relaxation in VASP, with the learned potential PET-MAD-S choosing the steps, 11 runs (60 to 114 atoms): 736 to 3,672 s each on 32 vCPUs (AMD EPYC, Intel Xeon).", "single points in VASP, in rev-vdW-DF2, optB88-vdW, BEEF-vdW, 3 runs (60 to 114 atoms): 634 to 737 s each on 32 vCPUs (AMD EPYC, Intel Xeon).", "single points in VASP, in rev-vdW-DF2, with spin, 2 runs (67 to 114 atoms): 615 to 758 s each on 32 vCPUs (AMD EPYC)."]}